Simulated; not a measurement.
{"formula": "TiPdCu", "space_group": "Pnma", "property": "Bader charges", "method": {"name": "r²SCAN, with Bader's analysis of the density", "program": "our DFT code", "known_error": "In our tests on over 100 crystals, our DFT code's and VASP's mean charges of an element differed by 0.01 e in the median, and by about 0.3 e at most, in perchlorates, where our DFT code's match a calculation with all the electrons."}, "notes": ["A Bader charge is not an oxidation state: in a salt it's usually smaller, and in an alloy it also counts how the atoms share the space.", "Our own script averages the atoms' charges, and gives any maximum of the density on a bond between two like atoms of a non-metal or metalloid to those atoms.", "Electrons between the atoms, as in an electride, count as an atom's unless the density has a maximum there."], "caution": "The crystal's structure or ground state is in some doubt; see the notes after the results.", "structure": {"cell": {"a": 6.447, "b": 3.249, "c": 8.135}, "sites": [["Ti", "4c", 0.1235, 0.25, 0.2419], ["Pd", "4c", 0.1455, 0.25, 0.9113], ["Cu", "4c", 0.1073, 0.25, 0.5813]], "relaxed_in": "r²SCAN", "starting_structure": "a guess, made by putting other elements into another crystal's structure, and relaxing or resizing it with learned potentials"}, "values": {"mean_charges_e": {"Ti": 1.5, "Pd": -1.03, "Cu": -0.47}, "mean_basin_volumes_Å3": {"Ti": 9.8, "Pd": 18.8, "Cu": 14.1}}, "ground_state": {"method": "r²SCAN", "program": "our DFT code", "energy_above_hull_meV_per_atom": 0, "magnetic_order": "none"}, "notes_on_the_results": {"notes": ["The remaining notes are on the crystal's structure and ground state.", "Learned potentials relaxed some other structures of this formula and put them higher, and DFT didn't calculate them, so one may still be lower."]}, "run_times": {"this_property": ["Our DFT code, r²SCAN single point with Bader charges (12 atoms, 520 k-points): 50 s on 4 vCPUs (AMD EPYC)."]}}